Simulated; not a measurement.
{"formula": "Ac4SbBr5", "space_group": "C2/m", "property": "orbital make-up of the electronic states", "method": {"name": "r²SCAN+rVV10, with Löwdin's projections of the states", "program": "our DFT code", "known_error": "In our tests on 61 crystals, our DFT code and VASP agreed within 0.05 eV on a centre and 1 point on a share nine times in ten, but another choice of orbitals often changes a share by 10 to 60% of itself, and typically moves a centre by 0.1 eV, or by 0.3 for an early metal's d and 0.7 for a metal's p."}, "notes": ["Our DFT code projects the states on free atoms' orbitals, made orthogonal by Löwdin's method, and our own script averages over energy, so counts and shares are approximate.", "A shell's centre is the mean energy of the middle 80% of its filled states, over all its element's atoms, and its marks are the means around their 10% and 90% points. Its count includes its share of the bonds, so a formally empty shell has one too.", "Energies are from the Fermi level, and states are counted down to −12 eV, or −17 for Ac 6d, Sb 5s, Sb 5p and Br 4p. A shell may have gaps between its marks, so its centre is a mean and needn't be a level. Weight in a distant band can pull a mark far out, and the centre too.", "Densities of states are of both spins, and are converged to about 5%, except beside narrow peaks and in dips. Those at the Fermi level are averaged over about 0.1 eV, so beside a steep edge they take in its tail.", "The rest of the states lies in shells that aren't named, such as most elements' outer s, or in no orbital, as between the atoms. Most metals' empty p shells aren't projected on, so their neighbours' counts and shares take in part of that weight.", "The d shell of Ac is wide enough to take in part of the neighbours' states, so its weight in the filled states and at the Fermi level can be too high.", "The f shell of Ac is empty in the free atom, so its count is mixed in from other states, and its weight in the filled states and at the Fermi level depends much on the projection.", "These states are calculated without spin–orbit coupling, which would split Br 4p and Sb 5p.", "The remaining notes are on the crystal's structure and ground state.", "Without a U, r²SCAN+rVV10 can turn an insulating oxide or halide with moments into a metal.", "r²SCAN+rVV10 can give a metal moments that are too large, or that the real one lacks, and can choose the wrong order."], "caution": "The crystal's structure or ground state is in some doubt; see the notes after the results.", "values": {"filled_shells": {"Ac 6d": {"electrons_per_atom": 2.0, "centre_eV": -3.14, "lower_mark_eV": -7.4, "upper_mark_eV": -0.4}, "Ac 5f": {"electrons_per_atom": 0.3, "centre_eV": -4.11, "lower_mark_eV": -6.9, "upper_mark_eV": -0.6}, "Sb 5s": {"electrons_per_atom": 1.3, "centre_eV": -9.71, "lower_mark_eV": -9.8, "upper_mark_eV": -9.2}, "Sb 5p": {"electrons_per_atom": 3.5, "centre_eV": -3.04, "lower_mark_eV": -4.8, "upper_mark_eV": -2.4}, "Br 4p": {"electrons_per_atom": 5.2, "centre_eV": -5.49, "lower_mark_eV": -6.3, "upper_mark_eV": -4.8}}, "states_at_the_fermi_level_per_eV_per_atom": 0.29, "mean_states_per_eV_per_atom_in_ranges_from_the_fermi_level": {"−1.5 to 0 eV": 0.27, "−0.3 to 0 eV": 0.23, "0 to 0.3 eV": 0.39, "0 to 1.5 eV": 0.59}, "shares_at_the_fermi_level_percent": {"Ac 6d": 77, "Ac 5f": 8, "Br 4p": 6, "Sb 5p": 1, "the rest": 8}, "states_at_the_fermi_level_per_eV_per_atom_of_its_element": {"Ac 6d": 0.56, "Ac 5f": 0.062, "Sb 5s": 0.008, "Sb 5p": 0.027, "Br 4p": 0.034}}, "structure": {"cell": {"a": 19.135, "b": 4.315, "c": 9.415, "beta": 104.97}, "sites": [["Ac", "4i", 0.1767, 0, 0.0701], ["Ac", "4i", 0.4823, 0, 0.745], ["Sb", "2a", 0, 0, 0], ["Br", "2c", 0, 0, 0.5], ["Br", "4i", 0.3494, 0, 0.2074], ["Br", "4i", 0.3132, 0, 0.6705]], "relaxed_in": "r²SCAN+rVV10", "starting_structure": "a guess, made by putting other elements into a known structure and scaling its cell"}, "ground_state": {"method": "r²SCAN+rVV10", "program": "our DFT code", "energy_above_hull_meV_per_atom": 127, "magnetic_order": "antiferromagnetic", "kind_of_order_is_decided_in_this_method": false}, "notes_on_the_results": {"notes": ["Within 1.5 eV of the Fermi level the density of states, per eV and atom and averaged over about 0.1 eV, is highest (0.91) at +1.45 eV. Unaveraged, it is under 0.002, as in a gap or a very light band, from about −1.93 to −1.38 eV.", "The remaining notes are on the crystal's structure and ground state.", "The magnetic order is undecided, since the lowest states are too close to rank with confidence."]}, "run_times": {"this_property": ["Our DFT code, r²SCAN+rVV10 single point with density of states (20 atoms, 243 k-points, 1,024-point k-mesh for the density of states, spin-polarised): 16 min on 16 vCPUs (Intel Xeon)."]}}